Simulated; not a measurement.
{"formula": "FrPtTeO6", "space_group": "P312", "property": "band gap", "method": {"name": "HSE06, without phonons or spin–orbit coupling", "program": "dft", "known_error": "We have no test on such magnets, and in our tests on 44 magnetic insulators of 3d metals HSE06 missed the measured gap by 0.7 eV on average."}, "notes": ["The least direct gap is taken within one spin.", "HSE06's band edges were sought on its k-mesh, at points where the ground state's bands lie at or near their edges, and where its own levels pointed to a narrower gap. So a place that symmetry doesn't fix is usually taken from those bands, and is only rough.", "HSE06 with spin–orbit coupling isn't set up here for magnets.", "Spin–orbit coupling, which is left out, may change this gap.", "Coordinates of k are in the reciprocal axes of the conventional cell.", "The remaining notes are on the crystal's structure and ground state.", "Nearly all the compounds of Fr from which the hull is built are copies of like elements' compounds, so a missing competing phase is likelier than usual.", "The ground state's two gaps alone don't show whether spin–orbit coupling has inverted the bands.", "Without a U, r²SCAN can turn an insulating oxide or halide with moments into a metal.", "r²SCAN can give a metal moments that are too large, or that the real one lacks, and can choose the wrong order."], "caution": "Some of these results are doubtful; see the notes after them.", "values": {"band_gap_eV": 1.14, "gap_type": "indirect, but nearly direct", "valence_top_at": "M", "conduction_bottom_at": "near k = (0.23, 0, 0)", "least_direct_gap_eV": 1.17, "least_direct_gap_at": "M", "band_gap_with_spin_orbit_eV": null, "sizes_of_the_largest_moments_within_atomic_spheres_μB": {"Pt": 0.33, "O": 0.21}}, "structure": {"cell": {"a": 5.222, "c": 7.026}, "sites": [["Fr", "1a", 0, 0, 0], ["Pt", "1d", "1/3", "2/3", 0.5], ["Te", "1f", "2/3", "1/3", 0.5], ["O", "6l", 0.3796, 0.0046, 0.6552]], "relaxed_in": "r²SCAN", "starting_structure": "a guess, made by putting other elements into another crystal's structure, with its cell estimated from like compounds, by learned potentials and a fit to DFT's volumes"}, "ground_state": {"method": "r²SCAN", "program": "dft", "energy_above_hull_meV_per_atom": 6, "band_gap_eV": 0.0, "band_gap_with_spin_orbit_eV": 0.11, "magnetic_order": "ferromagnetic", "kind_of_order_is_decided_in_this_method": false}, "notes_on_the_results": {"notes": ["Both edges belong to the minority spin.", "HSE06 can hold up moments and open a false gap in a compound of a 4d or 5d metal that is really a metal, as many ruthenates and molybdates are.", "The structure was relaxed as a metal's, since r²SCAN leaves it no gap.", "The remaining notes are on the crystal's structure and ground state.", "The magnetic order is undecided, since the lowest states are too close to rank with confidence.", "A distortion to a lower symmetry strains the crystal by up to 1.9% and shifts atoms by up to 0.04 Å, which is averaged out in the structure that is given."]}, "run_times": {"this_property": ["HSE06 single point with band energies, 2 runs (9 atoms, 81 k-points, spin-polarised): 32 s (bands at 5 k-points) and 61 s (bands at 9 k-points) on 16 vCPUs."]}}